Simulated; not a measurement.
{"formula": "YHf2Sn", "space_group": "Cmcm", "property": "magnetic ground state among collinear orders", "method": {"name": "r²SCAN", "program": "dft", "known_error": "On metals with no moment on V to Ni or in an f shell in our tests, it told rightly whether a magnet has a net moment or is an antiferromagnet in 4 of 7, gave moments to 7 of 18 that have no magnetic order, and made weak magnets' moments several times too large. Its competing phases and elements may have used any of our builds. Put on one zero, their energies agreed within 0.13 meV per atom in nine of ten, but about one magnetic run in fifty ended in another state."}, "notes": ["The moments are spins alone, and a site's is that within a sphere whose radius is about 0.4 of its atom's shortest bond.", "The values with spin–orbit coupling rest on a further run, with no atom moved and the spins started along c. All the others leave it out.", "The polarisation is averaged over about 0.1 eV."], "caution": "Some of these results are doubtful; see the notes after them.", "values": {"magnetic_order": "ferromagnetic", "kind_of_order_is_decided_in_this_method": false, "net_moment_μB_per_formula_unit": 0.14, "magnetisation_T": 0.016, "site_moments_μB": {"Y": 0.06}, "spin_polarisation_at_fermi_level_percent": 46, "with_spin_orbit": {"net_spin_moment_μB_per_formula_unit": 0.16}, "without_it_on_the_same_k_points": {"net_spin_moment_μB_per_formula_unit": 0.15}, "list_of_orders": [{"order": "parallel spins", "energy_meV_per_magnetic_atom": -4.3}, {"order": "no moments", "energy_meV_per_magnetic_atom": 0}]}, "structure": {"cell": {"a": 4.369, "b": 21.06, "c": 4.383}, "sites": [["Y", "4c", 0, 0.1894, 0.25], ["Hf", "4c", 0, 0.5501, 0.25], ["Hf", "4c", 0, 0.9484, 0.25], ["Sn", "4c", 0, 0.3414, 0.25]], "relaxed_in": "r²SCAN", "starting_structure": "a guess, made by putting other elements into another crystal's structure, and relaxing or resizing it with learned potentials"}, "ground_state": {"method": "r²SCAN", "program": "dft", "energy_above_hull_meV_per_atom": 0}, "notes_on_the_results": {"notes": ["By their coarse meshes of k-points, the list's energies can be several meV off.", "The magnetic order is undecided, since the lowest states are too close to rank with confidence. The values are for one of them. DFT often gives a metal weak moments that the real one lacks, so this one's may not be real.", "No state is clearly lower than this one, of those found from eight collinear starts. The list's distances and energies, per Y, are from rougher runs with fewer k-points, on the structure relaxed from parallel spins. With the full k-points, and relaxed only where that promised a gain, the best other state lies 2.1 meV per Y higher. One rougher run, whose opposed spins are slight within the atomic spheres, ended 2.6 meV per Y above parallel spins, and isn't counted among the other states."]}}